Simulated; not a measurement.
{"formula": "Eu3(BH4)3(BO3)", "space_group": "Cmc2_1", "property": "orbital make-up of the electronic states", "method": {"name": "r²SCAN, with Löwdin's projections of the states", "program": "our DFT code", "known_error": "In our tests on 61 crystals, our DFT code and VASP agreed within 0.05 eV on a centre and 1 point on a share nine times in ten, but another choice of orbitals often changes a share by 10 to 60% of itself, and typically moves a centre by 0.1 eV, or by 0.3 for an early metal's d and 0.7 for a metal's p."}, "notes": ["Our DFT code projects the states on free atoms' orbitals, made orthogonal by Löwdin's method, and our own script averages over energy, so counts and shares are approximate.", "A shell's centre is the mean energy of the middle 80% of its filled states, over all its element's atoms, and its marks are the means around their 10% and 90% points. Its count includes its share of the bonds, so a formally empty shell has one too.", "Energies are from the valence-band top, and states are counted down to −12 eV. A shell may have gaps between its marks, so its centre is a mean and needn't be a level. Weight in a distant band can pull a mark far out, and the centre too.", "The shares of the highest filled and the lowest empty state are means over any states that are degenerate with them. Those within 0.3 eV can differ, since a flatter band nearby can outweigh that state.", "The rest of the states lies in shells that aren't named, such as most elements' outer s, or in no orbital, as between the atoms. Most metals' empty p shells aren't projected on, so their neighbours' counts and shares take in part of that weight.", "The d shell of Eu is wide enough to take in part of the neighbours' states, so its weight in the filled states can be too high.", "These states are calculated without spin–orbit coupling, which would split Eu 4f.", "The remaining notes are on the crystal's structure and ground state.", "r²SCAN can make the volume of a compound of divalent Eu 5% too small.", "r²SCAN puts europium's filled 4f states too high, so the real gap may be much wider than r²SCAN's.", "r²SCAN can choose the wrong magnetic order, or give one to a crystal that really has none."], "caution": "Some of these results are doubtful; see the notes after them.", "values": {"filled_shells": {"Eu 5d": {"electrons_per_atom": 0.9, "centre_eV": -6.86, "lower_mark_eV": -10.9, "upper_mark_eV": -4.2}, "Eu 4f": {"electrons_per_atom": 7.0, "centre_eV": -0.24, "lower_mark_eV": -0.4, "upper_mark_eV": -0.1}, "H 1s": {"electrons_per_atom": 1.0, "centre_eV": -7.25, "lower_mark_eV": -11.4, "upper_mark_eV": -5.5}, "B 2p": {"electrons_per_atom": 2.3, "centre_eV": -6.22, "lower_mark_eV": -7.6, "upper_mark_eV": -5.4}, "O 2p": {"electrons_per_atom": 4.8, "centre_eV": -6.15, "lower_mark_eV": -8.7, "upper_mark_eV": -4.5}}, "shares_within_0.3_eV_of_the_valence_band_top_percent": {"Eu 4f": 98, "Eu 5d": 1}, "shares_within_0.3_eV_of_the_conduction_band_bottom_percent": {"Eu 5d": 71, "B 2p": 12, "Eu 4f": 7, "H 1s": 4, "O 2p": 3, "the rest": 4}, "shares_of_the_highest_filled_state_percent": {"Eu 4f": 94, "O 2p": 4, "Eu 5d": 1}, "shares_of_the_lowest_empty_state_percent": {"Eu 5d": 72, "B 2p": 11, "Eu 4f": 9, "H 1s": 3, "O 2p": 3, "the rest": 3}, "other_spins_edge_below_the_valence_band_top_eV": 4.17, "other_spins_edge_above_the_conduction_band_bottom_eV": 0.4, "top_and_bottom_have_opposite_spins": false}, "structure": {"cell": {"a": 9.239, "b": 8.352, "c": 12.326}, "sites": [["Eu", "4a", 0, 0.0598, 0], ["Eu", "8b", 0.2356, 0.2233, 0.2647], ["H", "4a", 0, 0.3622, 0.7916], ["H", "4a", 0, 0.4064, 0.3271], ["H", "8b", 0.1061, 0.4856, 0.1942], ["H", "8b", 0.1255, 0.2361, 0.4539], ["H", "8b", 0.1637, 0.3232, 0.9746], ["H", "8b", 0.1913, 0.128, 0.5891], ["H", "8b", 0.2413, 0.3567, 0.5592], ["B", "4a", 0, 0.0048, 0.2745], ["B", "4a", 0, 0.4978, 0.7522], ["B", "8b", 0.2251, 0.2247, 0.5184], ["O", "4a", 0, 0.1185, 0.1933], ["O", "8b", 0.129, 0.0421, 0.8208]], "relaxed_in": "r²SCAN", "starting_structure": "a guess, made by putting other elements into another crystal's structure, and relaxing or resizing it with learned potentials"}, "ground_state": {"method": "r²SCAN", "program": "our DFT code", "energy_above_hull_meV_per_atom": 0, "magnetic_order": "ferromagnetic"}, "notes_on_the_results": {"notes": ["What a shell has below the lowest energy that is counted, as in the 2s bands of N, O and F, is left out, so its count can be short. That limit may run through a band here, so the marks and centres of H 1s may depend on it."]}, "run_times": {"this_property": ["Our DFT code, r²SCAN single point with density of states (44 atoms, 75 k-points, 405-point k-mesh for the density of states, spin-polarised): 5.7 min on 16 vCPUs (Intel Xeon)."]}}